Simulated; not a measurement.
{"series": "The 180° wall on (010), with the tetragonal pattern reversed and the polar layers in register, which is locally Pbca, moving so that each oxygen stays within its own tetrahedron of cations, in bulk ZrO₂ that is strained across its polar axis", "what_changes": "the biaxial strain", "about": "These values are gathered from the members' own records, and the series may have further members that aren't given here. A pair of members is compared in the methods that have both. The methods disagree on it if two put it in opposite orders, each by more than any stated margin, and it's otherwise too close to tell if one is within that margin. Signs are counted likewise. A percentage is null where the mean size is within the margin. Agreement between methods doesn't show that they're right.", "quantities": [{"quantity": "the wall's energy, in mJ/m²", "methods_and_checks": ["Plane-wave PAW DFT at 0 K in the DFT code. r²SCAN+rVV10, r²SCAN and PBEsol each have their own structures, and the LDA and HSE06 are single points on the first's, scaled to their own lattices. No directly measured wall energy was found to check these against."], "members": [{"member": "−3%", "r²SCAN+rVV10": -80.8, "r²SCAN": -72.2, "PBEsol": -69.9, "LDA": -75.0, "HSE06": -67.2}, {"member": "−2%", "r²SCAN+rVV10": -60.7, "r²SCAN": -51.9, "PBEsol": -51.2, "LDA": -56.1, "HSE06": -46.1}, {"member": "−1%", "r²SCAN+rVV10": -41.7, "r²SCAN": -31.8, "PBEsol": -34.0, "LDA": -40.0, "HSE06": -25.8}, {"member": "0%", "r²SCAN+rVV10": -22.6, "r²SCAN": -10.8, "PBEsol": -16.9, "LDA": -25.4, "HSE06": -3.9}, {"member": "+1%", "r²SCAN+rVV10": -1.0, "r²SCAN": 13.7, "PBEsol": 1.9, "LDA": -11.4, "HSE06": 21.8}, {"member": "+2%", "r²SCAN+rVV10": 25.7, "r²SCAN": 45.1, "PBEsol": 25.0, "LDA": 4.1, "HSE06": 54.1}], "agreement": {"margin": 2.0, "all methods": {"on_each_member's_sign": {"agree": 5, "disagree": 1}, "on_each_pair's_order": {"agree": 15, "disagree": 0}}, "r²SCAN against r²SCAN+rVV10": {"on_each_member's_sign": {"agree": 5, "disagree": 0, "too_close_to_tell": 1}, "on_each_pair's_order": {"agree": 15, "disagree": 0}, "mean_difference": 12.2, "mean_absolute_difference_as_percent_of_the_mean_size": 31.5, "mean_absolute_difference_in_changes_between_members_as_percent_of_their_mean_size": 10.1}, "PBEsol against r²SCAN+rVV10": {"on_each_member's_sign": {"agree": 5, "disagree": 0, "too_close_to_tell": 1}, "on_each_pair's_order": {"agree": 15, "disagree": 0}, "mean_difference": 6.0, "mean_absolute_difference_as_percent_of_the_mean_size": 16.1, "mean_absolute_difference_in_changes_between_members_as_percent_of_their_mean_size": 10.9}, "LDA against r²SCAN+rVV10": {"on_each_member's_sign": {"agree": 5, "disagree": 0, "too_close_to_tell": 1}, "on_each_pair's_order": {"agree": 15, "disagree": 0}, "mean_difference": -3.78, "mean_absolute_difference_as_percent_of_the_mean_size": 20.2, "mean_absolute_difference_in_changes_between_members_as_percent_of_their_mean_size": 25.5}, "HSE06 against r²SCAN+rVV10": {"on_each_member's_sign": {"agree": 5, "disagree": 0, "too_close_to_tell": 1}, "on_each_pair's_order": {"agree": 15, "disagree": 0}, "mean_difference": 19.0, "mean_absolute_difference_as_percent_of_the_mean_size": 49.0, "mean_absolute_difference_in_changes_between_members_as_percent_of_their_mean_size": 13.9}}}, {"quantity": "the barrier to one step of the whole wall, in mJ/m²", "methods_and_checks": ["Plane-wave PAW DFT at 0 K in the DFT code. r²SCAN+rVV10, r²SCAN and PBEsol each have their own structures, and the LDA and HSE06 are single points on the first's, scaled to their own lattices. These barriers are for a periodic cell, and none has been checked against a measurement. In AlN eight defects' effects on one changed by 100% of their mean size, on average, in a cell of twice the area."], "members": [{"member": "−3%", "note": "The barrier counts from the wall's own form, and a band can pass a monoclinic layer that lies lower than its images show.", "r²SCAN+rVV10": 364.3, "r²SCAN": 355.8, "PBEsol": 323.4, "LDA": 310.3, "HSE06": 337.6}, {"member": "−2%", "note": "The barrier counts from the wall's own form, and a band can pass a monoclinic layer that lies lower than its images show.", "r²SCAN+rVV10": 399.7, "r²SCAN": 389.3, "PBEsol": 358.8, "LDA": 350.7, "HSE06": 369.7}, {"member": "−1%", "note": "The barrier counts from the wall's own form, and a band can pass a monoclinic layer that lies lower than its images show.", "r²SCAN+rVV10": 441.8, "r²SCAN": 428.2, "PBEsol": 399.4, "LDA": 398.4, "HSE06": 407.8}, {"member": "0%", "note": "The barrier counts from the wall's own form, and a band can pass a monoclinic layer that lies lower than its images show.", "r²SCAN+rVV10": 487.0, "r²SCAN": 470.1, "PBEsol": 457.5, "LDA": 450.1, "HSE06": 447.6}, {"member": "+1%", "note": "The barrier counts from the wall's own form, and a band can pass a monoclinic layer that lies lower than its images show.", "r²SCAN+rVV10": 534.6, "r²SCAN": 518.5, "PBEsol": 495.0, "LDA": 501.6, "HSE06": 501.4}, {"member": "+2%", "note": "LDA and HSE06 may have a lower path of their own. The barrier counts from the wall's own form, and a band can pass a monoclinic layer that lies lower than its images show.", "r²SCAN+rVV10": 519.4, "r²SCAN": 454.2, "PBEsol": 475.3, "HSE06": 429.4}]}]}